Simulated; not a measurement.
{"subject": "Diffusion of W along the coincidence interface of Mo(110) with Ta-terminated WC-type TaN(0001)", "series": ["Solutes and the host's own atoms diffusing along the coincidence interface of Mo(110) with Ta-terminated WC-type TaN(0001), in which the moving element changes", "Diffusion of W along interfaces of Mo (bcc), in which the liner or cap changes"], "method": "Plane-wave PAW r²SCAN, at a cutoff of 510 eV, with no spin–orbit coupling, zero-point energy, tunnelling or entropy. The periodic cell has 188 sites and one defect, 7.7 Å from its images. Its size is fixed, as are the atoms at its second interface, 13.5 Å away through the Mo and 11.1 Å on the other side. The perfect crystal's cell has 128 sites, and meshes that are about as dense. A learned potential proposed the defect's forms and the hops between them, some of several atoms at once, from 4.5 Å into the Mo, where heights are negative, to 1.0 Å beyond the interface. The guest wasn't tried on the sites of the TaN or inside that, where it may lie lower. An optimiser of ours then relaxed on r²SCAN's forces the forms that might be lowest, and the forms and saddles of the lowest routes, aiming at 0.03 eV/Å, on 3 k-points and with a Gaussian smearing of 0.25 eV. Those runs had no spin. It passed by those of the host's hops that the potential, corrected by the case's DFT results, put about 0.3 eV or more under their route's top. Hops in which atoms pass from site to site in a ring round the cell were left out. Each relaxed hop was traced from end to end, in steps that move no atom by more than about 1 Å, so a short one may have no points but its ends and its top. No frequencies were calculated. Each energy is a single point on 23 k-points, with a search for lower electronic states, extrapolated from a smearing of 0.15 eV. There the program solves a few k-points and interpolates to the rest, and the search's trials take a coarser mesh. The other methods are such single points on r²SCAN's deciding structures, on 23 k-points, scaled to their own volume of Mo: PBEsol (480 eV, lengths × 0.9932) and RPBE (480 eV, lengths × 1.008). Lengths, charges and moments are r²SCAN's. A route is a chain of hops that carries W on without end, at least partly along the named direction, and its migration barrier is its highest point over that defect's lowest form. A guest and its vacancy or extra atom travel together, within about half the cell's width, so routes on which they part are left out. Each activation energy counts from the lowest state in its own cell, so where the interface binds the mover it can have a higher one than the crystal and still carry more. An activation energy adds the cost of forming that defect from the lowest state of W in the same cell, with the host's atoms taken from or given to the perfect crystal.", "known_errors": "In random cases without a gap, a second search, twice as hard and on another potential, changed the easiest direction's value by 0.03 eV on average (2% of the mean value), and by over 0.1 eV in 4 of 32, and the other direction's by 0.02 eV on average (1% of the mean value), and by over 0.1 eV in 3 of 32. In tests, mostly of metals' grain boundaries, a new search in a cell of about twice the area changed the easiest direction's value by 0.15 eV on average (8% of the mean value), and by over 0.1 eV in 7 of 12, and the other direction's by 0.13 eV on average (6% of the mean value), and by over 0.1 eV in 3 of 11. One ordered boundary or interface at 0 K isn't a real one, which is more disordered and has many routes.", "lab_check": "This sort missed its lab check, of activation energies along wires' interfaces. Differences between liners or caps were off by 0.39 eV, or 128% of their measured size. Real liners and caps are often amorphous, and ours are crystals.", "clean_interface": {"method": "r²SCAN", "surface_cells_of_wire_and_partner": [15, 14], "angle_between_their_shortest_lattice_vectors_deg": 0.4, "wire_strain_percent": 0, "partner_principal_strains_percent": [1.4, -0.7], "wire_thickness_A": 13.5, "partner_thickness_A": 11.0, "wire_atoms_in_a_full_layer": 15, "wire_atoms_added_at_the_interface": 0, "wires_outer_layers": [{"atoms": 15, "spacing_from_the_partners_first_layer_A": 2.37}], "pairs_across_the_interface": {"Mo-N": {"shortest_A": 3.87}, "Mo-Ta": {"shortest_A": 2.72, "within_3.89_A": {"pairs_per_nm2": 53.2, "mean_A": 3.09}}}, "work_of_separation_J_m2": 5.8, "work_of_parting_one_layer_within_the_wire_J_m2": 6.04, "found_by": "learned potentials' searches over translations and the number of the wire's atoms, with the lowest forms relaxed in r²SCAN. The orientation and termination were chosen, and the interface was kept sharp."}, "in_the_perfect_crystal": [{"defect": "W on a site", "searched": {"PET-MAD": {"starts": 5, "forms": 1}, "r²SCAN": {"forms": 1}}, "forms": [{"form": "A", "W": {"neighbours_A": {"Mo": [2.73, 2.73, 2.73, 2.73, 2.73, 2.73, 2.73, 2.73, 3.15, 3.15, 3.15, 3.15, 3.15, 3.15]}, "next_atom_beyond_those_A": 4.46, "Voronoi_volume_A3": 15.7, "from_the_nearest_Mo_site_A": 0.0, "Bader_charge_e": -0.17}, "over_the_lowest_form_eV": {"r²SCAN": 0.0}}], "lowest_form_over_the_lowest_state_of_W_here_eV": {"r²SCAN": 0.0, "PBEsol": 0.0, "RPBE": 0.0}}, {"defect": "W in place of Mo, with one Mo vacancy", "searched": {"PET-MAD": {"starts": 25, "forms": 6, "paths": 16}, "r²SCAN": {"forms": 6, "paths": 1}}, "forms": [{"form": "A", "W": {"neighbours_A": {"Mo": [2.71, 2.71, 2.71, 2.71, 2.75, 2.75, 2.75, 2.75, 3.14, 3.14, 3.14, 3.14, 3.18]}, "next_atom_beyond_those_A": 4.41, "Voronoi_volume_A3": 15.9, "from_the_nearest_Mo_site_A": 0.03, "Bader_charge_e": -0.24}, "emptiest_Mo_site_before_it_was_emptied": {"neighbours_A": {"Mo": [2.73, 2.73, 2.73, 2.73, 2.73, 2.73, 2.73, 2.73, 3.15, 3.15, 3.15, 3.15, 3.15, 3.15]}, "next_atom_beyond_those_A": 4.46, "Voronoi_volume_A3": 15.6}, "nearest_atom_to_that_site_now_A": 2.71, "W_to_that_A": 3.12, "over_the_lowest_form_eV": {"r²SCAN": 0.0}}, {"form": "B", "W": {"neighbours_A": {"Mo": [2.7, 2.71, 2.71, 2.73, 2.73, 2.73, 2.74, 3.12, 3.12, 3.12, 3.16, 3.16, 3.16]}, "next_atom_beyond_those_A": 4.43, "Voronoi_volume_A3": 17.1, "from_the_nearest_Mo_site_A": 0.02, "Bader_charge_e": -0.12}, "emptiest_Mo_site_before_it_was_emptied": {"neighbours_A": {"Mo": [2.73, 2.73, 2.73, 2.73, 2.73, 2.73, 2.73, 2.73, 3.15, 3.15, 3.15, 3.15, 3.15, 3.15]}, "next_atom_beyond_those_A": 4.46, "Voronoi_volume_A3": 15.6}, "nearest_atom_to_that_site_now_A": 2.7, "W_to_that_A": 2.71, "over_the_lowest_form_eV": {"r²SCAN": 0.05}}], "lowest_form_over_the_lowest_state_of_W_here_eV": {"r²SCAN": 3.06, "PBEsol": 2.98, "RPBE": 2.76}, "main_hops": [{"hop": 1, "between_forms": ["B", "B"], "atoms_that_move_A": [["W", 2.69]], "W_at_the_top": {"neighbours_A": {"Mo": [2.67, 2.67, 2.67, 2.67, 2.67, 2.67]}, "next_atom_beyond_those_A": 3.37, "Voronoi_volume_A3": 19.4, "Bader_charge_e": -0.01}, "top_over_its_two_ends_eV": {"r²SCAN": [1.6, 1.6]}, "top_over_the_lowest_form_eV": {"r²SCAN": 1.65}}], "lowest_route_in_any_direction": {"hops_in_a_repeat": 5, "repeat_A": 2.74, "highest_hop": 1, "migration_barrier_eV": {"r²SCAN": 1.65, "PBEsol": 1.5, "RPBE": 1.46}}}, {"defect": "W as an interstitial, or on a site beside an interstitial Mo atom", "not_calculated": "The learned potential put this defect's forms, and any routes that it found, over 1 eV above another's."}], "at_the_interface": [{"defect": "W on a site", "searched": {"PET-MAD": {"starts": 46, "forms": 30}, "r²SCAN": {"forms": 30}}, "forms": [{"form": "A", "W": {"height_A": -3.41, "neighbours_A": {"Mo": [2.67, 2.72, 2.72, 2.73, 2.74, 2.74, 2.74, 2.77, 3.13, 3.13, 3.15, 3.15, 3.15, 3.16]}, "next_atom_beyond_those_A": 4.39, "Voronoi_volume_A3": 15.6, "from_the_nearest_Mo_site_A": 0.01, "Bader_charge_e": -0.17}, "over_the_lowest_form_eV": {"r²SCAN": 0.0}}], "lowest_form_over_the_lowest_state_of_W_here_eV": {"r²SCAN": 0.0, "PBEsol": 0.0, "RPBE": 0.0}}, {"defect": "W in place of Mo, with one Mo vacancy", "searched": {"PET-MAD": {"starts": 332, "forms": 312, "paths": 543}, "r²SCAN": {"forms": 62, "paths": 36, "further_tops_looked_at": 26}}, "forms": [{"form": "A", "W": {"height_A": -1.2, "neighbours_A": {"Mo": [2.71, 2.73, 2.73, 2.74, 2.74, 2.76, 3.12, 3.15, 3.18], "Ta": [2.8, 2.85, 3.37, 3.48]}, "next_atom_beyond_those_A": 3.94, "Voronoi_volume_A3": 16.8, "from_the_nearest_Mo_site_A": 0.01, "Bader_charge_e": -0.37}, "emptiest_Mo_site_before_it_was_emptied": {"height_A": -1.23, "neighbours_A": {"Mo": [2.67, 2.69, 2.69, 2.72, 2.74, 2.76, 3.13, 3.14, 3.19, 3.22], "Ta": [2.76, 3.04, 3.13]}, "next_atom_beyond_those_A": 3.89, "Voronoi_volume_A3": 16.3}, "nearest_atom_to_that_site_now_A": 2.55, "W_to_that_A": 3.22, "over_the_lowest_form_eV": {"r²SCAN": 0.0}}, {"form": "B", "W": {"height_A": -3.39, "neighbours_A": {"Mo": [2.7, 2.71, 2.71, 2.72, 2.73, 2.75, 2.77, 3.06, 3.09, 3.14, 3.15, 3.17, 3.17]}, "next_atom_beyond_those_A": 4.29, "Voronoi_volume_A3": 17.1, "from_the_nearest_Mo_site_A": 0.04, "Bader_charge_e": -0.11}, "emptiest_Mo_site_before_it_was_emptied": {"height_A": -1.23, "neighbours_A": {"Mo": [2.67, 2.69, 2.69, 2.72, 2.74, 2.76, 3.13, 3.14, 3.19, 3.22], "Ta": [2.76, 3.04, 3.13]}, "next_atom_beyond_those_A": 3.89, "Voronoi_volume_A3": 16.3}, "nearest_atom_to_that_site_now_A": 2.55, "W_to_that_A": 2.66, "over_the_lowest_form_eV": {"r²SCAN": 0.05}}, {"form": "C", "W": {"height_A": -1.19, "neighbours_A": {"Mo": [2.62, 2.72, 2.73, 2.8, 2.81, 3.05, 3.06, 3.2, 3.29], "Ta": [2.74, 2.91, 3.18]}, "next_atom_beyond_those_A": 3.81, "Voronoi_volume_A3": 18.2, "from_the_nearest_Mo_site_A": 0.14, "Bader_charge_e": -0.26}, "emptiest_Mo_site_before_it_was_emptied": {"height_A": -1.23, "neighbours_A": {"Mo": [2.67, 2.69, 2.69, 2.72, 2.74, 2.76, 3.13, 3.14, 3.19, 3.22], "Ta": [2.76, 3.04, 3.13]}, "next_atom_beyond_those_A": 3.89, "Voronoi_volume_A3": 16.3}, "nearest_atom_to_that_site_now_A": 2.56, "W_to_that_A": 2.56, "over_the_lowest_form_eV": {"r²SCAN": 0.09}}, {"form": "D", "W": {"height_A": -1.17, "neighbours_A": {"Mo": [2.65, 2.74, 2.74, 2.77, 2.78, 3.06, 3.08, 3.09, 3.21], "Ta": [2.72, 2.85, 3.27]}, "next_atom_beyond_those_A": 3.66, "Voronoi_volume_A3": 17.8, "from_the_nearest_Mo_site_A": 0.12, "Bader_charge_e": -0.3}, "emptiest_Mo_site_before_it_was_emptied": {"height_A": -1.21, "neighbours_A": {"Mo": [2.69, 2.71, 2.73, 2.74, 2.75, 2.75, 3.13, 3.16, 3.19, 3.23], "Ta": [2.77, 2.93, 3.28]}, "next_atom_beyond_those_A": 3.66, "Voronoi_volume_A3": 16.5}, "nearest_atom_to_that_site_now_A": 2.41, "W_to_that_A": 2.68, "over_the_lowest_form_eV": {"r²SCAN": 0.16}}, {"form": "E", "W": {"height_A": -1.18, "neighbours_A": {"Mo": [2.7, 2.73, 2.75, 2.76, 2.77, 3.11, 3.19, 3.19, 3.21], "Ta": [2.77, 2.81, 3.36, 3.51]}, "next_atom_beyond_those_A": 3.92, "Voronoi_volume_A3": 18.0, "from_the_nearest_Mo_site_A": 0.11, "Bader_charge_e": -0.33}, "emptiest_Mo_site_before_it_was_emptied": {"height_A": -1.18, "neighbours_A": {"Mo": [2.67, 2.71, 2.74, 2.74, 2.75, 2.77, 3.11, 3.12, 3.18, 3.19], "Ta": [2.73, 2.89, 3.21]}, "next_atom_beyond_those_A": 3.79, "Voronoi_volume_A3": 16.2}, "nearest_atom_to_that_site_now_A": 2.57, "W_to_that_A": 2.7, "over_the_lowest_form_eV": {"r²SCAN": 0.18}}, {"form": "F", "W": {"height_A": -1.26, "neighbours_A": {"Mo": [2.64, 2.67, 2.7, 2.71, 2.72, 2.72, 3.11, 3.18, 3.23], "Ta": [2.79, 3.06, 3.12]}, "next_atom_beyond_those_A": 3.92, "Voronoi_volume_A3": 16.5, "from_the_nearest_Mo_site_A": 0.04, "Bader_charge_e": -0.34}, "emptiest_Mo_site_before_it_was_emptied": {"height_A": -3.46, "neighbours_A": {"Mo": [2.7, 2.7, 2.72, 2.72, 2.73, 2.74, 2.75, 2.77, 3.12, 3.13, 3.13, 3.14, 3.17, 3.17]}, "next_atom_beyond_those_A": 4.41, "Voronoi_volume_A3": 15.6}, "nearest_atom_to_that_site_now_A": 2.68, "W_to_that_A": 3.1, "over_the_lowest_form_eV": {"r²SCAN": 0.26}}, {"form": "G", "W": {"height_A": -1.23, "neighbours_A": {"Mo": [2.68, 2.7, 2.73, 2.73, 2.74, 3.1, 3.12, 3.12, 3.23], "Ta": [2.79, 2.9, 3.33]}, "next_atom_beyond_those_A": 3.63, "Voronoi_volume_A3": 17.9, "from_the_nearest_Mo_site_A": 0.05, "Bader_charge_e": -0.3}, "emptiest_Mo_site_before_it_was_emptied": {"height_A": -3.46, "neighbours_A": {"Mo": [2.7, 2.7, 2.72, 2.72, 2.73, 2.74, 2.75, 2.77, 3.12, 3.13, 3.13, 3.14, 3.17, 3.17]}, "next_atom_beyond_those_A": 4.41, "Voronoi_volume_A3": 15.6}, "nearest_atom_to_that_site_now_A": 2.68, "W_to_that_A": 2.72, "over_the_lowest_form_eV": {"r²SCAN": 0.3}}, {"form": "H", "W": {"height_A": -3.43, "neighbours_A": {"Mo": [2.69, 2.71, 2.71, 2.72, 2.72, 2.73, 2.74, 3.03, 3.1, 3.13, 3.16, 3.18, 3.18]}, "next_atom_beyond_those_A": 4.43, "Voronoi_volume_A3": 16.8, "from_the_nearest_Mo_site_A": 0.09, "Bader_charge_e": -0.14}, "emptiest_Mo_site_before_it_was_emptied": {"height_A": -1.21, "neighbours_A": {"Mo": [2.7, 2.71, 2.72, 2.72, 2.76, 2.77, 3.14, 3.15, 3.19, 3.2], "Ta": [2.81, 2.88, 3.3]}, "next_atom_beyond_those_A": 3.65, "Voronoi_volume_A3": 16.5}, "nearest_atom_to_that_site_now_A": 2.44, "W_to_that_A": 2.72, "over_the_lowest_form_eV": {"r²SCAN": 0.3}}, {"form": "I", "W": {"height_A": -1.25, "neighbours_A": {"Mo": [2.67, 2.68, 2.69, 2.72, 2.73, 3.09, 3.11, 3.14, 3.22], "Ta": [2.76, 3.03, 3.2]}, "next_atom_beyond_those_A": 3.84, "Voronoi_volume_A3": 17.8, "from_the_nearest_Mo_site_A": 0.07, "Bader_charge_e": -0.26}, "emptiest_Mo_site_before_it_was_emptied": {"height_A": -3.44, "neighbours_A": {"Mo": [2.7, 2.71, 2.72, 2.72, 2.72, 2.74, 2.75, 2.77, 3.12, 3.13, 3.13, 3.15, 3.17, 3.17]}, "next_atom_beyond_those_A": 4.42, "Voronoi_volume_A3": 15.6}, "nearest_atom_to_that_site_now_A": 2.66, "W_to_that_A": 2.69, "over_the_lowest_form_eV": {"r²SCAN": 0.34}}, {"form": "J", "W": {"height_A": -1.17, "neighbours_A": {"Mo": [2.67, 2.68, 2.74, 2.75, 2.76, 2.79, 3.06, 3.09, 3.16], "Ta": [2.78, 2.8, 3.35, 3.45]}, "next_atom_beyond_those_A": 3.9, "Voronoi_volume_A3": 16.3, "from_the_nearest_Mo_site_A": 0.03, "Bader_charge_e": -0.42}, "emptiest_Mo_site_before_it_was_emptied": {"height_A": -3.41, "neighbours_A": {"Mo": [2.67, 2.72, 2.72, 2.73, 2.73, 2.74, 2.74, 2.77, 3.13, 3.14, 3.15, 3.15, 3.15, 3.16]}, "next_atom_beyond_those_A": 4.38, "Voronoi_volume_A3": 15.6}, "nearest_atom_to_that_site_now_A": 2.6, "W_to_that_A": 3.13, "over_the_lowest_form_eV": {"r²SCAN": 0.52}}, {"form": "K", "W": {"height_A": -1.19, "neighbours_A": {"Mo": [2.69, 2.72, 2.73, 2.76, 2.77, 3.02, 3.1, 3.12, 3.14], "Ta": [2.79, 2.81, 3.34, 3.49]}, "next_atom_beyond_those_A": 3.91, "Voronoi_volume_A3": 17.7, "from_the_nearest_Mo_site_A": 0.06, "Bader_charge_e": -0.3}, "emptiest_Mo_site_before_it_was_emptied": {"height_A": -3.37, "neighbours_A": {"Mo": [2.71, 2.72, 2.72, 2.72, 2.73, 2.74, 2.75, 2.75, 3.13, 3.14, 3.17, 3.17, 3.19, 3.19]}, "next_atom_beyond_those_A": 4.39, "Voronoi_volume_A3": 15.7}, "nearest_atom_to_that_site_now_A": 2.66, "W_to_that_A": 2.66, "over_the_lowest_form_eV": {"r²SCAN": 0.66}}], "lowest_form_over_the_lowest_state_of_W_here_eV": {"r²SCAN": 2.89, "PBEsol": 2.85, "RPBE": 2.64}, "main_hops": [{"hop": 1, "between_forms": ["D", "E"], "atoms_that_move_A": [["W", 2.65]], "W_at_the_top": {"height_A": -1.16, "neighbours_A": {"Mo": [2.56, 2.59, 2.72, 2.83, 3.09], "Ta": [2.63, 3.06]}, "next_atom_beyond_those_A": 3.23, "Voronoi_volume_A3": 19.5, "Bader_charge_e": -0.22}, "top_over_its_two_ends_eV": {"r²SCAN": [1.25, 1.23]}, "top_over_the_lowest_form_eV": {"r²SCAN": 1.42}}, {"hop": 2, "between_forms": ["one that isn't listed", "one that isn't listed"], "atoms_that_move_A": [["Mo", 2.66]], "Mo_at_the_top": {"height_A": -1.16, "neighbours_A": {"W": [2.56], "Mo": [2.59, 2.73, 2.85, 3.03], "Ta": [2.59, 3.18, 3.18]}, "next_atom_beyond_those_A": 3.34, "Voronoi_volume_A3": 19.5, "Bader_charge_e": -0.03}, "top_over_the_lowest_form_eV": {"r²SCAN": 1.44}}, {"hop": 3, "between_forms": ["I", "F"], "atoms_that_move_A": [["Mo", 2.63]], "Mo_at_the_top": {"height_A": -3.4, "neighbours_A": {"Mo": [2.61, 2.64, 2.68, 2.74, 2.75], "W": [2.71]}, "next_atom_beyond_those_A": 3.13, "Voronoi_volume_A3": 19.1, "Bader_charge_e": 0.12}, "top_over_its_two_ends_eV": {"r²SCAN": [1.17, 1.25]}, "top_over_the_lowest_form_eV": {"r²SCAN": 1.51}}, {"hop": 4, "between_forms": ["H", "G"], "atoms_that_move_A": [["W", 2.68]], "W_at_the_top": {"height_A": -2.6, "neighbours_A": {"Mo": [2.61, 2.62, 2.66, 2.66, 2.73, 2.76]}, "next_atom_beyond_those_A": 3.18, "Voronoi_volume_A3": 19.0, "Bader_charge_e": -0.03}, "top_over_its_two_ends_eV": {"r²SCAN": [1.44, 1.45]}, "top_over_the_lowest_form_eV": {"r²SCAN": 1.74}}, {"hop": 5, "between_forms": ["one that isn't listed", "one that isn't listed"], "atoms_that_move_A": [["Mo", 2.66]], "Mo_at_the_top": {"height_A": -2.57, "neighbours_A": {"Mo": [2.59, 2.64, 2.67, 2.72, 2.8], "W": [2.76]}, "next_atom_beyond_those_A": 3.17, "Voronoi_volume_A3": 19.4, "Bader_charge_e": 0.14}, "top_over_the_lowest_form_eV": {"r²SCAN": 1.88}}, {"hop": 6, "between_forms": ["J", "K"], "atoms_that_move_A": [["Mo", 2.66]], "Mo_at_the_top": {"height_A": -3.41, "neighbours_A": {"Mo": [2.62, 2.67, 2.7, 2.72, 2.74], "W": [2.65]}, "next_atom_beyond_those_A": 3.19, "Voronoi_volume_A3": 19.2, "Bader_charge_e": 0.14}, "top_over_its_two_ends_eV": {"r²SCAN": [1.38, 1.24]}, "top_over_the_lowest_form_eV": {"r²SCAN": 1.9}}], "lowest_route_along_[-111]": {"hops_in_a_repeat": 27, "repeat_A": {"[-111]": 13.64, "[1-12]": 0.0}, "highest_hop": 6, "migration_barrier_eV": {"r²SCAN": 1.9, "PBEsol": 1.75, "RPBE": 1.66}}, "lowest_route_along_[1-12]": {"hops_in_a_repeat": 18, "repeat_A": {"[-111]": 0.0, "[1-12]": 7.72}, "highest_hop": 3, "migration_barrier_eV": {"r²SCAN": 1.51, "PBEsol": 1.43, "RPBE": 1.36}}}, {"defect": "W as an interstitial, or on a site beside an interstitial Mo atom", "not_calculated": "The learned potential put this defect's forms, and any routes that it found, over 1 eV above another's."}], "result": {"in the perfect crystal": {"carried_in_r²SCAN_by": "W in place of Mo, with one Mo vacancy", "activation_energy_eV": {"r²SCAN": 4.71, "PBEsol": 4.47, "RPBE": 4.21}}, "along [-111]": {"carried_in_r²SCAN_by": "W in place of Mo, with one Mo vacancy", "activation_energy_eV": {"r²SCAN": 4.79, "PBEsol": 4.61, "RPBE": 4.3}}, "along [1-12]": {"carried_in_r²SCAN_by": "W in place of Mo, with one Mo vacancy", "activation_energy_eV": {"r²SCAN": 4.4, "PBEsol": 4.29, "RPBE": 4.0}}, "segregation_energy_eV_negative_if_bound": {"r²SCAN": -0.01, "PBEsol": -0.01, "RPBE": -0.01}, "easiest_top_over_the_lowest_state_in_the_perfect_crystal_eV": {"r²SCAN": 4.4, "PBEsol": 4.27, "RPBE": 3.99}, "easiest_direction_less_the_perfect_crystal_eV": {"r²SCAN": -0.31, "PBEsol": -0.19, "RPBE": -0.21}, "agreement": "The methods agree on the sign. In r²SCAN, PBEsol and RPBE the activation energy is lower along the interface. They span 0.12 eV, or 39% of the largest.", "with_the_segregation_energy_counted": {"about": "That difference plus the segregation energy is the change in the activation energy of the flux of W, while it's dilute and in equilibrium with the perfect crystal. A strongly bound one soon fills its sites, and then gains less.", "easiest_direction_less_the_perfect_crystal_eV": {"r²SCAN": -0.32, "PBEsol": -0.2, "RPBE": -0.23}, "agreement": "The methods agree on the sign. In r²SCAN, PBEsol and RPBE that flux has a lower activation energy along the interface. They span 0.12 eV, or 38% of the largest."}, "log10_rates": {"about": "The common logarithm of (kT/h) exp(−E/kT), per second, with that activation energy as E. The prefactor is assumed, and entropies and correlation are left out, so it may be off by a few powers of ten.", "at_100_C": {"easiest direction": {"r²SCAN": -46.5, "PBEsol": -45.1, "RPBE": -41.1, "spread": 5.4}, "perfect crystal": {"r²SCAN": -50.7, "PBEsol": -47.5, "RPBE": -44.0, "spread": 6.7}}, "at_400_C": {"easiest direction": {"r²SCAN": -19.8, "PBEsol": -19.0, "RPBE": -16.8, "spread": 3.0}, "perfect crystal": {"r²SCAN": -22.1, "PBEsol": -20.3, "RPBE": -18.4, "spread": 3.7}}}}, "structures": {"of": "W in place of Mo, with one Mo vacancy, at the interface, relaxed in r²SCAN", "cell_A": [[0.0, 7.7175, 0.0], [-13.6428, 0.0, 0.0], [-0.8689, -1.413, 24.5561]], "interface_at_z_A": 12.28, "symbols": "N N N N N N N N N N N N N N Ta Ta Ta Ta Ta Ta Ta Ta Ta Ta Ta Ta Ta Ta Mo Mo Mo Mo Mo Mo Mo Mo Mo Mo Mo Mo Mo Mo Mo Ta Ta Ta Ta Ta Ta Ta Ta Ta Ta Ta Ta Ta Ta N N N N N N N N N N N N N N Ta Ta Ta Ta Ta Ta Ta Ta Ta Ta Ta Ta Ta Ta N N N N N N N N N N N N N N Ta Ta Ta Ta Ta Ta Ta Ta Ta Ta Ta Ta Ta Ta Mo Mo Mo Mo Mo Mo Mo Mo Mo Mo Mo Mo Mo Mo Mo Mo Mo Mo Mo Mo Mo Mo Mo Mo Mo Mo Mo Mo Mo Mo Mo Mo Mo Mo Mo Mo Mo Mo Mo Mo Mo Mo Mo Mo Mo Mo Mo Mo Mo Mo Mo Mo Mo Mo Mo Mo Mo Mo Mo Mo Mo Mo Mo Mo Mo Mo Mo Mo Mo Mo Mo Mo Mo W", "lowest_form_A": [[12.66, -4.96, 20.65], [9.75, -4.38, 20.65], [6.84, -3.89, 20.66], [3.92, -3.42, 20.68], [0.98, -2.83, 20.67], [11.69, -2.18, 20.65], [8.79, -1.64, 20.65], [5.87, -8.88, 20.66], [2.94, -8.38, 20.68], [0.0, -7.75, 20.65], [10.72, -7.13, 20.65], [7.82, -6.62, 20.65], [4.9, -6.15, 20.67], [1.96, -5.61, 20.68], [12.35, -6.58, 22.11], [9.42, -5.96, 22.14], [6.52, -5.57, 22.13], [3.61, -5.16, 22.14], [0.66, -4.51, 22.12], [11.37, -3.78, 22.12], [8.45, -3.24, 22.14], [5.56, -2.87, 22.14], [2.63, -2.4, 22.14], [-0.32, -1.69, 22.12], [10.4, -8.71, 22.13], [7.48, -8.26, 22.13], [4.59, -7.88, 22.14], [1.64, -7.33, 22.13], [1.03, -1.68, 24.53], [0.11, -6.86, 24.51], [-0.8, -4.3, 24.51], [3.75, -1.59, 24.49], [2.85, -6.74, 24.52], [1.95, -4.21, 24.54], [6.5, -1.71, 24.45], [5.58, -6.8, 24.46], [4.66, -4.19, 24.46], [9.23, -1.82, 24.5], [8.32, -6.94, 24.47], [7.41, -4.33, 24.46], [11.92, -1.76, 24.55], [11.88, -5.52, 0.0], [10.12, -4.39, 24.54], [12.37, -6.66, 13.46], [9.43, -5.96, 13.45], [6.51, -5.52, 13.46], [3.62, -5.14, 13.45], [0.67, -4.56, 13.47], [11.38, -3.83, 13.47], [8.45, -3.21, 13.45], [5.54, -2.83, 13.46], [2.64, -2.39, 13.44], [-0.26, -1.78, 13.39], [10.4, -1.02, 13.45], [7.48, -8.22, 13.45], [4.58, -7.85, 13.45], [1.65, -7.35, 13.46], [12.67, -4.99, 14.93], [9.76, -4.38, 14.94], [6.84, -3.88, 14.94], [3.92, -3.4, 14.92], [1.0, -2.87, 14.91], [11.72, -2.2, 14.92], [8.79, -1.63, 14.93], [5.87, -1.15, 14.93], [2.96, -8.38, 14.92], [0.01, -7.79, 14.91], [10.73, -7.15, 14.93], [7.82, -6.61, 14.94], [4.9, -6.14, 14.93], [1.98, -5.62, 14.92], [12.36, -6.65, 16.34], [9.43, -6.07, 16.35], [6.51, -5.54, 16.35], [3.59, -5.04, 16.35], [0.66, -4.48, 16.35], [11.38, -3.87, 16.35], [8.46, -3.31, 16.35], [5.54, -2.81, 16.35], [2.61, -2.28, 16.34], [-0.31, -1.7, 16.33], [10.41, -1.11, 16.34], [7.49, -8.29, 16.35], [4.56, -7.78, 16.35], [1.64, -7.24, 16.34], [12.68, -4.99, 17.79], [9.76, -4.42, 17.79], [6.84, -3.89, 17.8], [3.91, -3.38, 17.8], [0.99, -2.81, 17.79], [11.71, -2.22, 17.79], [8.79, -1.66, 17.79], [5.86, -1.15, 17.8], [2.94, -8.34, 17.8], [0.01, -7.76, 17.78], [10.73, -7.17, 17.79], [7.81, -6.64, 17.79], [4.89, -6.13, 17.8], [1.96, -5.58, 17.79], [12.35, -6.64, 19.23], [9.43, -6.06, 19.24], [6.51, -5.55, 19.24], [3.58, -5.04, 19.24], [0.66, -4.46, 19.24], [11.38, -3.86, 19.23], [8.46, -3.32, 19.24], [5.54, -2.81, 19.24], [2.61, -2.28, 19.24], [-0.31, -1.69, 19.23], [10.4, -8.82, 19.23], [7.48, -8.29, 19.24], [4.56, -7.79, 19.24], [1.64, -7.24, 19.24], [0.98, -1.57, 2.22], [0.08, -6.73, 2.22], [12.81, -4.17, 2.21], [3.72, -1.55, 2.17], [2.8, -6.7, 2.19], [1.89, -4.13, 2.21], [6.44, -1.56, 2.14], [5.54, -6.7, 2.15], [4.63, -4.13, 2.17], [9.16, -1.6, 2.16], [8.25, -6.73, 2.14], [7.35, -4.15, 2.14], [11.9, -1.6, 2.19], [10.98, -6.75, 2.18], [10.07, -4.17, 2.17], [0.07, -2.86, 4.42], [12.8, -0.29, 4.42], [11.88, -5.44, 4.41], [2.81, -2.85, 4.42], [1.9, -0.28, 4.42], [0.99, -5.43, 4.42], [5.53, -2.85, 4.4], [4.62, -0.27, 4.41], [3.72, -5.42, 4.41], [8.24, -2.86, 4.39], [7.34, -0.28, 4.39], [6.43, -5.43, 4.39], [10.98, -2.88, 4.41], [10.06, -0.3, 4.39], [9.15, -5.44, 4.39], [12.81, -4.14, 6.64], [11.89, -1.57, 6.63], [10.98, -6.72, 6.63], [1.89, -4.14, 6.65], [0.99, -1.57, 6.65], [0.08, -6.72, 6.63], [4.6, -4.14, 6.67], [3.71, -1.56, 6.66], [2.79, -6.72, 6.67], [7.33, -4.15, 6.65], [6.43, -1.57, 6.65], [5.52, -6.71, 6.66], [10.06, -4.15, 6.63], [9.15, -1.58, 6.63], [8.24, -6.73, 6.64], [11.89, -5.45, 8.82], [10.99, -2.89, 8.84], [10.07, -8.04, 8.85], [0.97, -5.39, 8.87], [0.06, -2.84, 8.86], [12.83, -8.02, 8.85], [3.7, -5.39, 8.91], [2.77, -2.79, 8.91], [1.88, -7.96, 8.88], [6.43, -5.43, 8.9], [5.52, -2.85, 8.91], [4.6, -7.98, 8.92], [9.15, -5.46, 8.86], [8.24, -2.88, 8.87], [7.33, -8.02, 8.89], [10.98, -6.77, 11.03], [10.06, -4.24, 11.03], [9.18, -1.68, 11.06], [0.11, -6.72, 11.06], [11.89, -1.59, 11.09], [2.77, -6.57, 11.11], [1.86, -3.92, 11.09], [5.53, -6.69, 11.14], [4.59, -4.07, 11.13], [3.66, -1.45, 11.12], [8.27, -6.83, 11.09], [7.36, -4.22, 11.12], [6.43, -1.6, 11.13], [12.8, -4.16, 11.08]], "top_of_the_easiest_route_A": [[12.66, -4.96, 20.65], [9.75, -4.38, 20.65], [6.84, -3.89, 20.66], [3.92, -3.42, 20.68], [0.98, -2.83, 20.67], [11.69, -2.18, 20.65], [8.79, -1.64, 20.65], [5.87, -8.88, 20.66], [2.94, -8.38, 20.68], [0.0, -7.75, 20.65], [10.72, -7.13, 20.65], [7.82, -6.62, 20.65], [4.9, -6.15, 20.67], [1.96, -5.61, 20.68], [12.35, -6.58, 22.11], [9.42, -5.96, 22.14], [6.52, -5.57, 22.13], [3.61, -5.16, 22.14], [0.66, -4.51, 22.12], [11.37, -3.78, 22.12], [8.45, -3.24, 22.14], [5.56, -2.87, 22.14], [2.63, -2.4, 22.14], [-0.32, -1.69, 22.12], [10.4, -8.71, 22.13], [7.48, -8.26, 22.13], [4.59, -7.88, 22.14], [1.64, -7.33, 22.13], [1.03, -1.68, 24.53], [0.11, -6.86, 24.51], [-0.8, -4.3, 24.51], [3.75, -1.59, 24.49], [2.85, -6.74, 24.52], [1.95, -4.21, 24.54], [6.5, -1.71, 24.45], [5.58, -6.8, 24.46], [4.66, -4.19, 24.46], [9.23, -1.82, 24.5], [8.32, -6.94, 24.47], [7.41, -4.33, 24.46], [11.92, -1.76, 24.55], [11.88, -5.52, 0.0], [10.12, -4.39, 24.54], [12.34, -6.6, 13.45], [9.43, -5.94, 13.44], [6.52, -5.53, 13.46], [3.61, -5.13, 13.44], [0.65, -4.53, 13.46], [11.37, -3.78, 13.46], [8.44, -3.21, 13.45], [5.55, -2.83, 13.45], [2.64, -2.38, 13.44], [-0.31, -1.72, 13.48], [10.38, -1.0, 13.46], [7.47, -8.22, 13.45], [4.59, -7.84, 13.45], [1.64, -7.33, 13.46], [12.67, -4.97, 14.92], [9.75, -4.37, 14.94], [6.84, -3.88, 14.93], [3.92, -3.4, 14.91], [0.98, -2.83, 14.91], [11.69, -2.19, 14.94], [8.78, -1.62, 14.94], [5.87, -1.15, 14.93], [2.94, -8.37, 14.9], [0.0, -7.76, 14.92], [10.72, -7.13, 14.93], [7.81, -6.6, 14.93], [4.89, -6.13, 14.92], [1.96, -5.61, 14.9], [12.35, -6.63, 16.34], [9.43, -6.06, 16.35], [6.51, -5.54, 16.35], [3.58, -5.03, 16.34], [0.66, -4.46, 16.34], [11.38, -3.86, 16.35], [8.45, -3.31, 16.35], [5.53, -2.8, 16.35], [2.61, -2.28, 16.34], [-0.32, -1.69, 16.35], [10.4, -1.1, 16.35], [7.48, -8.28, 16.35], [4.56, -7.78, 16.35], [1.63, -7.23, 16.34], [12.68, -4.98, 17.79], [9.75, -4.41, 17.79], [6.83, -3.89, 17.8], [3.91, -3.37, 17.79], [0.99, -2.81, 17.79], [11.7, -2.21, 17.79], [8.78, -1.66, 17.79], [5.86, -1.15, 17.8], [2.94, -8.34, 17.79], [0.01, -7.75, 17.79], [10.73, -7.16, 17.79], [7.81, -6.63, 17.79], [4.88, -6.12, 17.79], [1.96, -5.57, 17.79], [12.35, -6.63, 19.23], [9.43, -6.06, 19.24], [6.51, -5.55, 19.24], [3.58, -5.04, 19.24], [0.66, -4.46, 19.24], [11.38, -3.86, 19.23], [8.46, -3.31, 19.24], [5.53, -2.81, 19.24], [2.61, -2.28, 19.24], [-0.32, -1.69, 19.23], [10.4, -8.82, 19.24], [7.48, -8.29, 19.24], [4.56, -7.79, 19.24], [1.64, -7.23, 19.24], [0.99, -1.58, 2.22], [0.08, -6.74, 2.23], [12.82, -4.18, 2.21], [3.72, -1.56, 2.18], [2.8, -6.71, 2.19], [1.89, -4.14, 2.2], [6.45, -1.57, 2.14], [5.54, -6.71, 2.15], [4.63, -4.13, 2.16], [9.16, -1.6, 2.16], [8.26, -6.74, 2.14], [7.35, -4.16, 2.13], [11.9, -1.61, 2.19], [10.99, -6.76, 2.18], [10.07, -4.19, 2.17], [0.07, -2.88, 4.42], [12.8, -0.31, 4.41], [11.9, -5.45, 4.43], [2.81, -2.88, 4.42], [1.91, -0.31, 4.42], [0.98, -5.45, 4.43], [5.54, -2.87, 4.4], [4.63, -0.3, 4.4], [3.71, -5.44, 4.42], [8.25, -2.88, 4.39], [7.34, -0.3, 4.39], [6.44, -5.44, 4.39], [10.98, -2.89, 4.4], [10.07, -0.31, 4.38], [9.17, -5.46, 4.4], [12.82, -4.15, 6.69], [11.86, -1.62, 6.58], [11.01, -6.77, 6.65], [1.88, -4.15, 6.66], [0.98, -1.56, 6.63], [0.08, -6.75, 6.64], [4.62, -4.16, 6.66], [3.72, -1.59, 6.65], [2.82, -6.72, 6.64], [7.35, -4.18, 6.65], [6.44, -1.6, 6.65], [5.54, -6.74, 6.65], [10.07, -4.19, 6.62], [9.16, -1.61, 6.62], [8.26, -6.75, 6.64], [11.94, -5.51, 8.8], [10.96, -2.94, 8.83], [10.09, -8.08, 8.85], [0.96, -5.47, 8.84], [13.1, -8.92, 8.88], [3.72, -5.41, 8.89], [2.76, -2.84, 8.88], [1.96, -7.96, 8.87], [6.45, -5.46, 8.89], [5.53, -2.87, 8.89], [4.64, -8.01, 8.89], [9.18, -5.51, 8.86], [8.26, -2.92, 8.86], [7.36, -8.05, 8.88], [11.02, -6.84, 10.98], [10.1, -4.3, 11.03], [9.16, -1.72, 11.06], [0.08, -6.72, 11.07], [12.85, -4.14, 11.04], [11.85, -1.61, 11.14], [2.82, -6.62, 11.09], [1.9, -4.07, 11.03], [5.55, -6.72, 11.12], [4.63, -4.1, 11.12], [3.73, -1.49, 11.11], [8.29, -6.86, 11.1], [7.39, -4.25, 11.11], [6.46, -1.63, 11.12], [1.03, -1.52, 11.06]]}, "run_times": ["search for forms and paths on the learned potential PET-MAD, 20 runs (127 to 188 atoms): 2 to 3,818 s each on 8 vCPUs (AMD EPYC, Intel Xeon).", "search for forms and paths on the learned potential PET-MAD, 2 runs (187 to 189 atoms): 2,126 to 8,512 s each on 16 vCPUs (Intel Xeon).", "force constants on the learned potential PET-MAD, from which DFT's optimiser starts, 33 runs (187 to 188 atoms): 69 to 294 s each on 8 vCPUs (AMD EPYC, Intel Xeon).", "r²SCAN relaxations of forms, paths and saddles in the DFT code, 35 runs (187 to 188 atoms): 23 to 254 s each on one H100.", "r²SCAN single point, with a search for lower electronic states, in the DFT code, 22 runs (127 to 188 atoms): 34 to 79 s each on one H100.", "PBEsol stresses of the perfect crystal, for its lattice, in the DFT code (1 atoms): 5 s on 16 vCPUs (AMD EPYC).", "PBEsol single point, with a search for lower electronic states, in the DFT code, 10 runs (127 to 188 atoms): 28 to 46 s each on one H100.", "RPBE stresses of the perfect crystal, for its lattice, in the DFT code (1 atoms): 4 s on 16 vCPUs (AMD EPYC).", "RPBE single point, with a search for lower electronic states, in the DFT code, 10 runs (127 to 188 atoms): 19 to 39 s each on one H100.", "r²SCAN single point, with a search for lower electronic states, in the DFT code (188 atoms): 62 s on one H200.", "PBEsol single point, with a search for lower electronic states, in the DFT code (188 atoms): 27 s on one H200.", "RPBE single point, with a search for lower electronic states, in the DFT code (188 atoms): 40 s on one H200.", "r²SCAN relaxations of forms, paths and saddles in the DFT code, 7 runs (127 to 128 atoms): 335 to 936 s each on 8 vCPUs (AMD EPYC, Intel Xeon).", "r²SCAN single point, with a search for lower electronic states, in the DFT code (128 atoms): 387 s on 16 vCPUs (AMD EPYC).", "PBEsol single point, with a search for lower electronic states, in the DFT code (128 atoms): 217 s on 16 vCPUs (AMD EPYC).", "RPBE single point, with a search for lower electronic states, in the DFT code (128 atoms): 160 s on 16 vCPUs (AMD EPYC)."]}